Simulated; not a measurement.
{"series": "Adsorption of the compounds MF3 on bare amorphous InGaZnO₄", "what_changes": "the central atom M", "about": "These values are gathered from the members' own records, and the series may have further members that aren't given here. A pair of members is compared in the methods that have both. The methods disagree on it if two put it in opposite orders, each by more than any stated margin, and it's otherwise too close to tell if one is within that margin. Signs are counted likewise. A percentage is null where the mean size is within the margin. Agreement between methods doesn't show that they're right.", "quantities": [{"quantity": "adsorption energy, in eV", "methods_and_checks": ["Plane-wave PAW DFT, with one adsorbate in a periodic slab's cell. A learned potential proposed the poses, r²SCAN+rVV10 relaxed the best, and the other functionals took its lowest structure, which they relaxed again on metals and left as it was elsewhere, so another form may be lower in them. Each value is for the lowest structure found in which the adsorbate stays whole, counted from the clean slab and the free adsorbate, and is negative for binding. A member that reacted in every start, or in effect in its lowest structure, is missing. Reactions weren't searched for and no barrier was calculated, so a member with no remark on a lower product may be only metastable too. Members can also differ in their cell, as each one's coverage shows, and unlike surfaces in their slab's thickness and in how fully they're ended."], "members": [{"member": "BF3", "note": "0.9 per nm²; B bonded to the surface's O at 1.49 Å; its class is unchecked against measurements", "r²SCAN+rVV10": -1.9, "rev-vdW-DF2": -1.55, "RPBE-D3": -1.34, "HSE06-D3": -1.8, "ωB97M-V": -1.9}, {"member": "NF3", "note": "0.9 per nm²; N partly bonded to the surface's Zn at 2.34 Å; the search also met a lower product of a reaction, at -5.98 eV in r²SCAN+rVV10; its class is unchecked against measurements", "r²SCAN+rVV10": -0.5, "rev-vdW-DF2": -0.31, "RPBE-D3": -0.21, "HSE06-D3": -0.37, "ωB97M-V": -0.44}, {"member": "ClF3", "note": "0.9 per nm²; F bonded to the surface's Zn at 1.97 Å, with 1 Cl–F bond much stretched; the search also met a lower product of a reaction, at -2.86 eV in r²SCAN+rVV10; its class is unchecked against measurements; its own record has a doubt", "r²SCAN+rVV10": -1.3, "rev-vdW-DF2": -1.12, "RPBE-D3": -0.93, "HSE06-D3": -0.96, "ωB97M-V": -0.95}], "agreement": {"margin": 0.05, "all methods": {"on_each_member's_sign": {"agree": 3, "disagree": 0}, "on_each_pair's_order": {"agree": 3, "disagree": 0}}, "rev-vdW-DF2 against r²SCAN+rVV10": {"on_each_member's_sign": {"agree": 3, "disagree": 0}, "on_each_pair's_order": {"agree": 3, "disagree": 0}, "mean_difference": 0.24, "mean_absolute_difference_as_percent_of_the_mean_size": 19.5, "mean_absolute_difference_in_changes_between_members_as_percent_of_their_mean_size": 12.1}, "RPBE-D3 against r²SCAN+rVV10": {"on_each_member's_sign": {"agree": 3, "disagree": 0}, "on_each_pair's_order": {"agree": 3, "disagree": 0}, "mean_difference": 0.407, "mean_absolute_difference_as_percent_of_the_mean_size": 33.0, "mean_absolute_difference_in_changes_between_members_as_percent_of_their_mean_size": 19.3}, "HSE06-D3 against r²SCAN+rVV10": {"on_each_member's_sign": {"agree": 3, "disagree": 0}, "on_each_pair's_order": {"agree": 3, "disagree": 0}, "mean_difference": 0.19, "mean_absolute_difference_as_percent_of_the_mean_size": 15.4, "mean_absolute_difference_in_changes_between_members_as_percent_of_their_mean_size": 17.1}, "ωB97M-V against r²SCAN+rVV10": {"on_each_member's_sign": {"agree": 3, "disagree": 0}, "on_each_pair's_order": {"agree": 3, "disagree": 0}, "mean_difference": 0.137, "mean_absolute_difference_as_percent_of_the_mean_size": 11.1, "mean_absolute_difference_in_changes_between_members_as_percent_of_their_mean_size": 25.0}}}]}